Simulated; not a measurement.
{"subject": "Segregation of H to the Σ5 (310)[001] symmetric tilt boundary of Al (fcc)", "series": ["Guests at the Σ5 (310)[001] symmetric tilt boundary of Al (fcc), in which the guest changes", "H at the grain boundaries of Al (fcc), in which the boundary changes", "H at the Σ5 (310)[001] symmetric tilt boundary of fcc metals, in which the host changes"], "method": "Plane-wave PAW r²SCAN, at a cutoff of 510 eV, with no spin–orbit coupling, zero-point energy or entropy. The periodic cell has 176 sites and one guest for every 1.01 nm² of the boundary, 10.2 Å from its images. Its size is fixed, and its second boundary, whose atoms are held, is 14.3 Å away. The learned potential PET-MAD proposed forms at the boundary from 54 starts. r²SCAN relaxed 7 of those forms, mostly the likeliest to be lowest. The perfect crystal, in a cell of 256 sites, was searched likewise. The starts had the guest both on sites and in holes, and an atom that it replaces goes to the perfect crystal. A guest beside a vacancy wasn't tried, and a large one may lie lower there. Relaxations ran to 0.015 eV/Å, looser than the program's default, on 4 k-points with a Gaussian smearing of 0.25 eV. Each energy is a single point on 19 k-points, at a smearing of 0.15 eV, with a search for lower electronic states, extrapolated to no smearing. In those the program solves a few k-points and interpolates to the rest, which isn't its default, and the search's trials take a coarser mesh. The other cells' meshes are about as dense. The other methods are such single points on r²SCAN's lowest structures, scaled to their own volume of Al: PBEsol (480 eV, lengths × 1.0048) and RPBE (480 eV, lengths × 1.0177). Neighbours are an element's atoms up to 1.25 times as far as its nearest. A Bader charge is left out where the program warned that the basins are ill-defined. A segregation energy is a form's energy less that of the guest's lowest form in the perfect crystal, so a negative one means that the boundary binds it. Whether the guest would dissolve or precipitate isn't tested.", "known_errors": "In our tests on 14 cases in metals, twice the area moved the lowest segregation energy by 0.04 eV on average (6% of the mean size, and at most 0.20 eV), and the change in the work of separation by 0.05 eV on average (5% of the mean size, and at most 0.39 eV). Harder searches on other potentials found a form over 0.05 eV lower, in the bulk or at the boundary, in none of 40 random cases, and on the faces in 1 of 40.", "lab_check": "This sort missed its lab check, of segregation energies in metals. Differences between guests' enthalpies in one metal were off by 0.43 eV, or 139% of their measured size. The median of three of our higher-energy boundaries stood for a polycrystal. Ours is the lowest site's energy at 0 K, while a measurement is made hot, and averages over many sites.", "clean_boundary": {"method": "r²SCAN", "crystal": "fcc", "sigma": 5, "disorientation_deg": 36.87, "energy_J_m2": 0.631, "excess_volume_A": 0.43, "work_of_separation_J_m2": 1.7, "roomiest_hole_radius_A": 2.3, "roomiest_hole_radius_in_the_bulk_A": 2.0, "repeat_in_coincidence_cells": 1, "found_by": "A search of 11,416 trials on interatomic potentials, ranked by the learned PET-MAD, varied the grains' slide, the boundary's number of atoms and its repeat, at the crystal's composition. r²SCAN relaxed the lowest candidates, and this is the lowest of those that ended soundly, or the simplest that ties with it."}, "in_the_perfect_crystal": [{"form": "interstitial", "r²SCAN": {"nearest_site_of_the_clean_cell_A": 1.73, "guest_to_neighbours_A": {"Al": [1.85, 1.85, 1.85, 1.85]}, "guest_Voronoi_volume_A3": 9.9, "largest_move_of_the_host_A": 0.12}}, {"form": "interstitial", "r²SCAN": {"nearest_site_of_the_clean_cell_A": 2.0, "guest_to_neighbours_A": {"Al": [2.04, 2.04, 2.04, 2.04, 2.04, 2.04]}, "guest_Voronoi_volume_A3": 8.4, "largest_move_of_the_host_A": 0.04, "guest_Bader_charge_e": -1.46, "above_the_lowest_eV": 0.09}}], "at_the_boundary": [{"form": "interstitial, on the plane", "such_places_per_nm2": 7.93, "r²SCAN": {"nearest_site_of_the_clean_cell_A": 1.53, "guest_to_neighbours_A": {"Al": [1.79, 1.84, 1.85]}, "guest_Voronoi_volume_A3": 12.7, "largest_move_of_the_host_A": 0.27, "segregation_energy_eV": -0.37}}, {"form": "interstitial, 1.5 Å from the plane", "such_places_per_nm2": 15.85, "r²SCAN": {"nearest_site_of_the_clean_cell_A": 1.72, "guest_to_neighbours_A": {"Al": [1.87, 1.96, 1.98, 2.05]}, "guest_Voronoi_volume_A3": 11.4, "largest_move_of_the_host_A": 0.35, "segregation_energy_eV": -0.26}}, {"form": "interstitial, 0.8 Å from the plane", "such_places_per_nm2": 15.85, "r²SCAN": {"nearest_site_of_the_clean_cell_A": 1.44, "guest_to_neighbours_A": {"Al": [1.81, 1.86, 1.95]}, "guest_Voronoi_volume_A3": 11.5, "largest_move_of_the_host_A": 0.44, "segregation_energy_eV": -0.23}}, {"form": "interstitial, on the plane", "such_places_per_nm2": 3.96, "r²SCAN": {"nearest_site_of_the_clean_cell_A": 1.79, "guest_to_neighbours_A": {"Al": [1.88, 1.9, 2.02, 2.09]}, "guest_Voronoi_volume_A3": 11.1, "largest_move_of_the_host_A": 0.12, "segregation_energy_eV": -0.21}}, {"form": "interstitial, 0.5 Å from the plane", "such_places_per_nm2": 15.85, "r²SCAN": {"nearest_site_of_the_clean_cell_A": 1.64, "guest_to_neighbours_A": {"Al": [1.76, 1.85, 1.94]}, "guest_Voronoi_volume_A3": 11.3, "largest_move_of_the_host_A": 0.12, "segregation_energy_eV": -0.19}}, {"form": "in place of Al, 0.3 Å from the plane", "such_places_per_nm2": 7.93, "r²SCAN": {"site_without_the_guest": {"neighbours": "10 Al at a mean 2.79 Å", "Voronoi_volume_A3": 16.9}, "guest_off_that_site_A": 1.47, "guest_to_neighbours_A": {"Al": [1.74, 1.76]}, "guest_Voronoi_volume_A3": 15.5, "largest_move_of_the_host_A": 0.25, "segregation_energy_eV": -0.01}}], "lowest_form": {"segregation_energy_eV": {"r²SCAN": -0.37, "PBEsol": -0.27, "RPBE": -0.28}, "agreement": "The methods agree on the sign. In r²SCAN, PBEsol and RPBE the boundary binds the guest. They span 0.10 eV, or 27% of the largest."}, "cohesion": {"method": "The cell is parted at the weakest cut that was found for the clean boundary (others may be as weak) by 13 Å of vacuum, with a dipole correction, and relaxed. The change in the work of separation is the guest's energy on the faces less that in its lowest form at the boundary (Rice and Wang's measure), so a positive one strengthens it and a negative one embrittles it. This is ideal brittle parting, with no plasticity, and it matters only as far as the guest gathers there. r²SCAN relaxed 4 of the potential's forms on the faces.", "lab_check": "This sort passed its lab check, of the sign of a guest's effect on cohesion in metals. Most of those measurements are loose, and the size of the change is unchecked.", "with_the_guest_in_its_lowest_form_on_or_just_under_either_face": {"form": "added, 1.6 Å beyond the outermost plane of a face", "r²SCAN": {"guest_to_neighbours_A": {"Al": [1.59]}, "largest_move_of_the_host_A": 0.11, "guest_Bader_charge_e": -0.71, "change_in_work_function_eV": 0.18, "segregation_energy_eV": -0.92}, "change_in_work_of_separation_eV_per_guest": {"r²SCAN": -0.56, "PBEsol": -0.4, "RPBE": -0.57}, "at_this_coverage": {"r²SCAN": {"J_m2": -0.09, "percent_of_the_clean_work": -5.2}}, "agreement": "The methods agree on the sign. In r²SCAN, PBEsol and RPBE it lowers the work of separation of the boundary. They span 0.17 eV, or 30% of the largest."}, "with_the_guest_left_where_that_cut_finds_it": "the same form"}, "structure": {"about": "The lowest form at the boundary, relaxed in r²SCAN, in Å, from the guest outwards. The boundary is normal to z.", "cell": [[7.989, 6.316, 0.0], [-7.989, 6.316, 0.0], [0.0, 0.0, 28.652]], "atoms": "H 0.00 0.00 0.00; Al -1.10 -1.41 0.07; Al 1.17 0.57 -1.31; Al 1.15 0.58 1.32; Al -0.88 -0.06 -3.05; Al -0.88 2.49 -1.79; Al -0.89 -0.06 3.06; Al -2.89 0.55 -1.28; Al -0.89 2.49 1.81; Al 1.13 3.03 0.01; Al -2.90 0.56 1.31; Al 1.11 -1.93 -2.38; Al 1.09 -1.92 2.40; Al 3.09 -1.23 0.05; Al 1.09 -3.27 0.01; Al -2.89 3.03 0.01; Al -2.89 -1.93 -2.35; Al -2.90 -1.93 2.38; Al -0.91 -3.84 -1.77; Al 1.11 1.86 -3.74; Al -0.92 -3.83 1.80; Al 1.10 1.87 3.76; Al 3.10 2.49 -1.85; Al 3.12 -0.07 -3.08; Al 3.11 -0.07 3.10; Al 3.09 2.49 1.87; Al -2.98 -3.37 0.01; Al -4.89 -1.23 0.02; Al -2.89 1.86 -3.72; Al -0.90 -2.57 -4.29; Al -2.90 1.86 3.74; Al -0.90 -2.57 4.32; Al 1.10 4.39 -2.37; Al 1.10 4.39 2.39; Al 1.11 -0.68 -4.96; Al 1.10 -0.68 4.97; Al -0.89 5.08 0.04; Al 3.09 -3.81 1.81; Al 3.10 -3.82 -1.78; Al 5.09 0.52 -1.28; Al 5.08 0.53 1.31; Al -4.88 -0.07 -3.03; Al -2.89 -0.68 -4.93; Al -0.89 3.74 -4.30; Al -4.89 -0.07 3.05; Al -0.90 1.21 -5.58; Al -2.90 -0.68 4.96; Al -0.90 3.75 4.32; Al -0.90 1.21 5.60; Al 3.10 -2.58 -4.30; Al 3.09 -2.57 4.32; Al 1.10 -4.46 -3.71; Al 1.09 -4.45 3.73; Al 5.10 -1.95 -2.38; Al 5.09 -1.94 2.40; Al 3.11 3.75 -4.31; Al 3.10 1.22 -5.59; Al 3.10 3.76 4.33; Al 3.10 1.22 5.61; Al 5.10 1.86 -3.72; Al 5.10 1.86 3.75; Al -0.90 -1.31 -6.83; Al -6.89 0.55 -1.28; Al -6.89 0.56 1.30; Al -0.90 -1.30 6.86; Al 1.10 3.11 -6.22; Al 1.09 3.12 6.24; Al 1.10 -3.21 -6.21; Al 1.09 -3.20 6.23; Al 5.10 -0.69 -4.95; Al 5.09 -0.69 4.97; Al -4.89 1.21 -5.57; Al -2.89 3.11 -6.21; Al -4.90 1.21 5.59; Al -2.90 3.11 6.24; Al -2.89 -3.20 -6.21; Al -2.90 -3.20 6.23; Al 1.10 0.59 -7.48; Al 1.09 0.59 7.51; Al -0.90 -5.11 -5.57; Al 3.10 -1.31 -6.84; Al -0.90 -5.11 5.60; Al 3.09 -1.31 6.86; Al 7.09 -0.07 -3.03; Al 7.09 -0.07 3.06; Al -2.90 0.59 -7.48; Al -2.90 0.59 7.50; Al -6.89 -0.68 -4.94; Al -4.89 -1.30 -6.84; Al -0.90 5.01 -6.84; Al -6.90 -0.68 4.97; Al -0.90 2.49 -8.10; Al -4.90 -1.30 6.86; Al -0.90 5.01 6.86; Al -0.91 2.49 8.13; Al -0.90 -3.83 -8.10; Al 1.09 -1.93 -8.74; Al 3.09 2.49 -8.11; Al -0.91 -3.83 8.13; Al 1.09 -1.93 8.76; Al 3.09 2.49 8.13; Al 5.09 0.59 -7.48; Al 5.09 0.59 7.50; Al -2.90 -1.93 -8.74; Al -0.91 -0.04 -9.37; Al -2.91 -1.93 8.76; Al -0.91 -0.03 9.39; Al 3.09 -3.83 -8.10; Al 3.09 -3.83 8.12; Al 1.10 4.39 -8.74; Al 1.09 4.39 8.77; Al 3.09 -0.04 -9.37; Al 3.09 -0.03 9.39; Al -6.89 0.59 -7.48; Al -6.90 0.59 7.50; Al 1.09 1.85 -10.02; Al 1.09 1.85 10.04; Al 5.09 -1.93 -8.74; Al 5.08 -1.93 8.76; Al -4.90 -0.03 -9.37; Al -2.90 1.85 -10.02; Al -4.90 -0.03 9.39; Al -2.91 1.85 10.04; Al -0.90 -2.58 -10.59; Al -0.91 -2.58 10.62; Al 1.09 -4.46 -10.02; Al 1.09 -4.46 10.04; Al -0.91 3.74 -10.59; Al -0.91 3.74 10.62; Al 3.09 -2.58 -10.59; Al 1.09 -0.65 -11.28; Al 3.09 -2.58 10.62; Al 1.09 -0.65 11.30; Al 5.09 1.86 -10.02; Al 5.08 1.85 10.04; Al 3.09 3.74 -10.60; Al -2.91 -0.65 -11.28; Al 3.09 3.74 10.62; Al -2.91 -0.65 11.30; Al 7.09 -0.04 -9.37; Al 7.08 -0.03 9.39; Al -0.91 1.21 -11.94; Al -0.91 1.21 11.96; Al 5.08 -0.65 -11.27; Al 3.09 1.21 -11.94; Al 5.08 -0.65 11.30; Al 3.08 1.21 11.96; Al 1.09 3.10 -12.52; Al -4.90 1.22 -11.94; Al 1.09 3.10 12.54; Al 1.08 -3.21 -12.52; Al -4.91 1.21 11.96; Al 1.08 -3.21 12.54; Al -0.91 -5.10 -11.94; Al -0.91 -5.10 11.96; Al -0.91 -1.26 -13.03; Al -0.91 -1.26 13.05; Al -2.91 3.10 -12.52; Al -6.90 -0.65 -11.28; Al -2.91 3.10 12.54; Al -2.91 -3.21 -12.52; Al -6.90 -0.65 11.30; Al -2.91 -3.21 12.54; Al 3.08 -1.27 -13.03; Al 3.08 -1.27 13.05; Al -4.91 -1.27 -13.03; Al -4.91 -1.27 13.05; Al -0.91 5.05 -13.03; Al -0.91 5.05 13.05; Al 1.08 0.51 -14.31; Al -0.91 2.57 -14.31; Al -2.91 0.51 -14.31; Al -0.91 -3.74 -14.31; Al 3.08 2.57 -14.31; Al 3.08 -3.75 -14.31; Al 5.08 0.51 -14.31; Al -6.90 0.51 -14.31"}, "run_times": ["relaxations with the learned potential PET-MAD, which propose the guest's sites, 4 runs (176 to 256 atoms): 171 to 682 s each on 16 vCPUs (AMD EPYC, Intel Xeon).", "r²SCAN relaxation, 21 runs (175 to 257 atoms): 74 to 421 s each on 8 vCPUs (AMD EPYC, AMD EPYC 9755, Intel Xeon).", "r²SCAN single point, with a search for lower electronic states, in the DFT code, 3 runs (256 to 257 atoms): 151 to 291 s each on 32 vCPUs (AMD EPYC, Intel Xeon).", "PBEsol stresses of the perfect crystal, for its lattice, in the DFT code (1 atoms): 4 s on 16 vCPUs (AMD EPYC).", "PBEsol single point, with a search for lower electronic states, in the DFT code, 6 runs (176 to 257 atoms): 16 to 27 s each on one H100.", "RPBE stresses of the perfect crystal, for its lattice, in the DFT code (1 atoms): 4 s on 16 vCPUs (AMD EPYC).", "RPBE single point, with a search for lower electronic states, in the DFT code, 6 runs (176 to 257 atoms): 17 to 25 s each on one H100.", "r²SCAN single point, with a search for lower electronic states, in the DFT code, 7 runs (176 to 177 atoms): 350 to 886 s each on 16 vCPUs (AMD EPYC 9755, Intel Xeon).", "r²SCAN single point, with a search for lower electronic states, in the DFT code, 3 runs (176 to 177 atoms): 31 to 38 s each on one H100."]}